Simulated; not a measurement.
{"material": "P-3m1 ZrSe₂(0001) on F-43m AlP(111)A", "family": "junctions of semiconductors and insulators", "design": {"substrate": "AlP", "film": "ZrSe2", "fit": 1}, "method": "One abrupt interface between two stoichiometric slabs in vacuum, at 0 K, with the film strained to the substrate. Indices are on the axes of each space group's standard setting. Each crystal was relaxed beforehand in r²SCAN+rVV10 in VASP. The learned potential PET-MAD ranked its faces and endings, and with D3 chose the arrangement, and but for magnetic metals and some other magnets set the film's thinning and inner displacements and each slab's far face, which DFT holds as they are. r²SCAN+rVV10 in our DFT code (PAW, 480 eV, dipole correction) relaxed up to 6 Å on each side of the interface, and the same atoms of each slab alone, for up to three pairs of endings. The values are those of the pair with the highest work of separation less the cost of its two cuts, which is the potential's less what the bare slabs gain in DFT. Band edges are those of the unstrained bulk crystals in HSE06, plus any spin–orbit shift from r²SCAN in VASP, lined up by the atoms' potentials in each slab's middle, and followed to the interface along any field there.", "check_against_measurements": {"summary": "The valence offsets were compared with published measurements on 103 pairs, whatever face was measured, and the conduction offsets on 40, many of them derived from measured gaps. They were 0.91 and 0.93 eV off (root mean square). Half of the valence offsets were within 0.38 eV, but 19 missed by over 1 eV, and the worst by 3.9 eV. Sorted afterwards, those with a face that is said to be made neutral by a partly filled plane, or with a warning of a field, did no better than predicting no change, and those with a gap of over 6 eV were about 1.2 eV off. The work and the dipole are unchecked. About a fifth of the library was added after this comparison: most of its magnets, ordered alloys and semimetals, every crystal of over 24 atoms, and those with Pr, Nd or a noble gas.", "properties": {"valence offset": {"bar": "missed, with a mean error in a change of 0.92 eV, against a bar of 0.35 and 1.76 for predicting no change", "least_change_taken_as_resolved": "0.95 eV"}, "conduction offset": {"bar": "missed, with a mean error in a change of 0.70 eV, against a bar of 0.35 and 1.42 for predicting no change", "least_change_taken_as_resolved": "0.95 eV"}}}, "known_limit": "Our DFT code often warns that a k-mesh, which is shifted off Γ, lacks the crystal's symmetry. For 107 bulk crystals with that warning, the HSE06 gaps were within 0.1 eV of VASP's. Its effect on the slabs is untested.", "warnings": ["Nothing tests how far the two crystals would react in time, or whether this interface could be grown. Other faces, endings or oxygen contents can give very different values."], "caution": "Some of these results are doubtful; see the notes after them.", "substrate": {"formula": "AlP", "space_group": "F-43m", "lattice_lengths_A": [5.464, 5.464, 5.464], "face": "(111)A", "cells_in_the_ending": 4, "outer_planes_before_relaxing": "Al₃, P₄ at 0.8 Å", "on_the_relaxed_bare_face": "each element's outermost atom lies at a depth of 0.0 Å for Al and 0.1 Å for P", "hse06_gap_eV": 2.27, "r2scan_rvv10_gap_without_spin_orbit_coupling_eV": 1.86, "spin_orbit_coupling_included": false, "bare_ionisation_energy_eV": 5.39, "bare_electron_affinity_eV": 3.12}, "film": {"formula": "ZrSe2", "space_group": "P-3m1", "lattice_lengths_A": [3.796, 3.796, 6.192], "face": "(0001)", "cells_in_the_ending": 1, "outer_planes_before_relaxing": "Se, Zr at 1.6 Å", "on_the_relaxed_bare_face": "each element's outermost atom lies at a depth of 0.0 Å for Se and 1.5 Å for Zr", "note": "The lattice lengths are the unstrained crystal's, and the bare levels the strained film's.", "hse06_gap_eV": 0.85, "r2scan_rvv10_gap_without_spin_orbit_coupling_eV": 0.6, "spin_orbit_coupling_included": true, "bare_ionisation_energy_eV": 6.03, "bare_electron_affinity_eV": 5.18}, "fit": "4 cells of ZrSe₂(0001) on 4 of AlP(111)A, with [2-1-10] along [10-1], in 51.7 Å² and 104 atoms; the film is strained by +1.8% and +1.8% in the plane and −0.7% along its normal", "values": {"valence_offset_eV": -0.21, "conduction_offset_eV": -1.63, "work_of_separation_J_per_m2": 0.61, "shortest_distance_across_A": 2.58, "interface_dipole_eV": 0.43, "alignment": "staggered (type II), with the lower conduction edge in ZrSe₂ and the higher valence edge in AlP"}, "standard_errors": {}, "definitions": {"valence_offset_eV": "The film's valence edge less the substrate's.", "conduction_offset_eV": "The film's conduction edge less the substrate's.", "work_of_separation_J_per_m2": "The energy to part the interface into two relaxed slabs, with the film still strained.", "shortest_distance_across_A": "The shortest distance between an atom of the substrate and one of the film.", "interface_dipole_eV": "How far joining raises the film's levels against the substrate's, from where a common vacuum level puts them."}, "search": ["the learned potential PET-MAD, with D3's dispersion, relaxed 32 placings of 2 pairs of endings, and has a work of separation of 0.73 J/m² for this one", "AlP(111)A is made neutral by a partly filled outer plane, and ends, before relaxing and in 4 cells of its face, in Al₃, P₄ at 0.8 Å", "ZrSe₂ ends, before relaxing and in one cell of its face, in Se, Zr at 1.6 Å"], "other_endings": ["in the same DFT with AlP ending in P, Al₄ at 2.4 Å, which ranks 0.19 J/m² behind: valence offset +1.18 eV, conduction offset −0.24 eV, dipole +0.66 eV and work of separation 0.62 J/m², with a bare ionisation energy of 6.55 eV for AlP and Se–P nearest across (its joined cell's furthest atom, of Se, moved 1.42 Å; less sure, for a field in a slab, next to no gap in the joined cell, states deep in a bare slab's gap, a rearranged joined cell and a rearranged bare slab)"], "bonding": "shortest distance across 2.58 Å (Se–Al, the film's atom first); contacts within 1.17 times their covalent radii and 0.7 Å of both atoms' shortest: Se–Al 5.8 per nm² at 2.58–2.59 Å", "structure": {"cell_A": [[7.727, 0.0, 0.0], [3.863, 6.692, 0.0], [0.0, 0.0, 57.6]], "symbols": "Al P P P P Al Al Al Al P P P P Al Al Al Al P P P P Al Al Al Al P P P P Al Al Al Al P P P P Al Al Al Al P P P P Al Al Al Al P P P P Al Al Al Se Zr Se Se Zr Se Se Zr Se Se Zr Se Se Zr Se Se Zr Se Se Zr Se Se Zr Se Se Zr Se Se Zr Se Se Zr Se Se Zr Se Se Zr Se Se Zr Se Se Zr Se Se Zr Se", "substrate_atoms": 56, "positions_from_the_learned_potential_A": [[1.93, 1.12, 6.68], [3.77, 2.18, 7.58], [5.79, 5.69, 7.57], [7.82, 2.18, 7.57], [9.66, 5.58, 7.41], [11.45, 6.61, 8.45], [9.66, 3.51, 8.45], [7.87, 6.61, 8.45], [5.79, 3.35, 8.1], [5.8, 3.35, 10.56], [7.73, 6.69, 10.79], [9.66, 3.35, 10.79], [11.58, 6.69, 10.79], [1.93, 1.12, 11.51], [3.86, 4.46, 11.51], [5.8, 1.12, 11.51], [7.73, 4.46, 11.51], [7.73, 4.46, 13.88], [5.8, 1.12, 13.88], [3.86, 4.46, 13.88], [1.93, 1.12, 13.88], [3.86, 2.23, 14.67], [5.8, 5.58, 14.67], [7.73, 2.23, 14.67], [9.66, 5.58, 14.67], [9.66, 5.58, 17.04], [7.73, 2.23, 17.04], [5.8, 5.58, 17.04], [3.86, 2.23, 17.04], [5.8, 3.35, 17.82], [7.73, 6.69, 17.82], [1.93, 3.35, 17.82], [3.86, 6.69, 17.82], [0.0, 0.0, 20.19], [1.93, 3.35, 20.19], [7.73, 6.69, 20.19], [5.8, 3.35, 20.19], [7.73, 4.46, 20.98], [5.8, 1.12, 20.98], [3.86, 4.46, 20.98], [1.93, 1.12, 20.98], [1.92, 1.11, 23.33], [3.86, 4.47, 23.33], [5.8, 1.11, 23.33], [7.73, 4.46, 23.32], [9.66, 5.57, 24.16], [7.73, 2.23, 24.16], [5.8, 5.57, 24.16], [3.87, 2.23, 24.07], [3.87, 2.22, 26.46], [5.65, 5.65, 26.51], [7.73, 2.07, 26.5], [9.8, 5.65, 26.51], [9.58, 3.38, 26.95], [7.73, 6.59, 26.95], [5.88, 3.39, 26.95], [9.68, 5.56, 50.92], [5.81, 1.09, 49.39], [3.88, 6.68, 47.87], [9.68, 5.56, 44.84], [5.81, 1.1, 43.3], [3.88, 6.68, 41.76], [9.68, 5.56, 38.69], [5.81, 1.1, 37.15], [3.88, 6.68, 35.62], [9.65, 5.56, 32.64], [5.85, 1.08, 31.12], [3.87, 6.68, 29.55], [5.81, 5.56, 50.92], [1.94, 1.09, 49.39], [7.74, 6.68, 47.87], [5.81, 5.56, 44.84], [1.95, 1.1, 43.3], [7.74, 6.68, 41.76], [5.81, 5.56, 38.69], [1.95, 1.1, 37.15], [7.74, 6.68, 35.62], [5.81, 5.56, 32.64], [1.9, 1.09, 31.12], [7.73, 6.68, 29.55], [7.75, 2.22, 50.92], [7.74, 4.44, 49.39], [1.95, 3.33, 47.87], [7.74, 2.22, 44.84], [7.74, 4.45, 43.3], [1.95, 3.33, 41.76], [7.74, 2.22, 38.69], [7.74, 4.45, 37.15], [1.95, 3.33, 35.62], [7.73, 2.24, 32.64], [7.73, 4.46, 31.14], [1.93, 3.34, 29.55], [3.88, 2.22, 50.92], [3.88, 4.44, 49.39], [5.81, 3.33, 47.87], [3.88, 2.22, 44.84], [3.88, 4.45, 43.3], [5.81, 3.33, 41.76], [3.88, 2.22, 38.69], [3.88, 4.45, 37.15], [5.81, 3.33, 35.62], [3.87, 2.22, 32.58], [3.87, 4.51, 31.12], [5.8, 3.34, 29.55]], "relaxed_positions_A": [[1.93, 1.12, 6.68], [3.77, 2.18, 7.58], [5.79, 5.69, 7.57], [7.82, 2.18, 7.57], [9.66, 5.58, 7.41], [11.45, 6.61, 8.45], [9.66, 3.51, 8.45], [7.87, 6.61, 8.45], [5.79, 3.35, 8.1], [5.8, 3.35, 10.56], [7.73, 6.69, 10.79], [9.66, 3.35, 10.79], [11.58, 6.69, 10.79], [1.93, 1.12, 11.51], [3.86, 4.46, 11.51], [5.8, 1.12, 11.51], [7.73, 4.46, 11.51], [7.73, 4.46, 13.88], [5.8, 1.12, 13.88], [3.86, 4.46, 13.88], [1.93, 1.12, 13.88], [3.86, 2.23, 14.67], [5.8, 5.58, 14.67], [7.73, 2.23, 14.67], [9.66, 5.58, 14.67], [9.66, 5.58, 17.04], [7.73, 2.23, 17.04], [5.8, 5.58, 17.04], [3.86, 2.23, 17.04], [5.8, 3.35, 17.82], [7.73, 6.69, 17.82], [1.93, 3.35, 17.82], [3.86, 6.69, 17.82], [0.0, 0.0, 20.19], [1.93, 3.35, 20.19], [7.73, 6.69, 20.19], [5.8, 3.35, 20.19], [7.73, 4.46, 20.98], [5.8, 1.12, 20.98], [3.86, 4.46, 20.98], [1.93, 1.12, 20.98], [1.93, 1.11, 23.34], [3.86, 4.47, 23.34], [5.8, 1.11, 23.34], [7.73, 4.46, 23.35], [9.66, 5.58, 24.17], [7.73, 2.22, 24.17], [5.79, 5.58, 24.17], [3.86, 2.23, 24.09], [3.87, 2.23, 26.48], [5.66, 5.65, 26.52], [7.73, 2.07, 26.52], [9.79, 5.65, 26.52], [9.59, 3.38, 26.98], [7.73, 6.6, 26.98], [5.87, 3.38, 26.98], [9.67, 5.57, 50.99], [5.8, 1.1, 49.46], [3.87, 6.68, 47.93], [9.67, 5.57, 44.91], [5.8, 1.11, 43.37], [3.87, 6.68, 41.83], [9.67, 5.57, 38.76], [5.8, 1.11, 37.22], [3.87, 6.68, 35.68], [9.65, 5.56, 32.67], [5.84, 1.09, 31.14], [3.87, 6.68, 29.57], [5.81, 5.57, 50.99], [1.94, 1.1, 49.46], [7.73, 6.68, 47.93], [5.8, 5.57, 44.91], [1.94, 1.11, 43.37], [7.74, 6.68, 41.83], [5.8, 5.57, 38.76], [1.94, 1.11, 37.22], [7.74, 6.68, 35.68], [5.81, 5.56, 32.67], [1.9, 1.08, 31.14], [7.73, 6.69, 29.56], [7.74, 2.22, 50.99], [7.73, 4.44, 49.46], [1.94, 3.34, 47.93], [7.74, 2.22, 44.91], [7.74, 4.45, 43.37], [1.94, 3.34, 41.83], [7.74, 2.22, 38.76], [7.74, 4.45, 37.22], [1.94, 3.34, 35.68], [7.73, 2.24, 32.67], [7.73, 4.45, 31.15], [1.94, 3.34, 29.56], [3.87, 2.22, 50.99], [3.87, 4.44, 49.46], [5.8, 3.34, 47.93], [3.87, 2.22, 44.91], [3.87, 4.45, 43.37], [5.8, 3.34, 41.83], [3.87, 2.22, 38.76], [3.87, 4.45, 37.22], [5.8, 3.34, 35.68], [3.87, 2.22, 32.61], [3.87, 4.5, 31.14], [5.8, 3.34, 29.56]], "largest_force_eV_per_A": 0.027}, "notes_on_the_results": {"warnings": ["AlP's bare levels, and so the dipole, are those of its partly filled plane, and may be far from a real surface's. So may the line-up, where the crystals hardly bond.", "The joined cell has next to no gap in r²SCAN, so the offsets depend on how the states there are filled."]}, "run_times": ["structure search with the learned potential PET-MAD and D3 (104 atoms): 243 s on 16 vCPUs (AMD EPYC).", "r²SCAN+rVV10 potentials and edges of a bulk crystal in our DFT code, 2 runs (2 to 3 atoms): 6 to 12 s each on 16 vCPUs (AMD EPYC).", "HSE06 band edges of a bulk crystal in our DFT code, 2 runs (2 to 3 atoms): 4 to 7 s each on 16 vCPUs (AMD EPYC).", "r²SCAN+rVV10 relaxation of a slab in our DFT code, 5 runs (48 to 104 atoms): 45 to 1,282 s each on 16 vCPUs (AMD EPYC, Intel Xeon).", "r²SCAN+rVV10 single point of a slab in our DFT code, 5 runs (48 to 104 atoms): 16 to 116 s each on 16 vCPUs (AMD EPYC)."]}